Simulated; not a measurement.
{"formula": "FrCuS", "space_group": "Cmcm", "property": "Bader charges", "method": {"name": "r²SCAN+rVV10, with Bader's analysis of the density", "program": "our DFT code", "known_error": "In our tests on over 100 crystals, our DFT code's and VASP's mean charges of an element differed by 0.01 e in the median, and by about 0.3 e at most, in perchlorates, where our DFT code's match a calculation with all the electrons."}, "notes": ["A Bader charge is not an oxidation state: in a salt it's usually smaller, and in an alloy it also counts how the atoms share the space.", "Our own script averages the atoms' charges, and gives any maximum of the density on a bond between two like atoms of a non-metal or metalloid to those atoms.", "The values leave out spin–orbit coupling.", "The remaining notes are on the crystal's structure and ground state.", "Nearly all the compounds of Fr from which the hull is built are copies of like elements' compounds, so a missing competing phase is likelier than usual.", "r²SCAN+rVV10 puts Cu's and Ag's filled d levels too high, so such a compound's gap is typically 0.6 to 1.1 eV too narrow, and can close."], "structure": {"cell": {"a": 5.359, "b": 14.984, "c": 5.078}, "sites": [["Fr", "4c", 0, 0.3522, 0.25], ["Cu", "4a", 0, 0, 0], ["S", "4c", 0, 0.1152, 0.25]], "relaxed_in": "r²SCAN+rVV10", "starting_structure": "a guess, made by putting other elements into another crystal's structure, with its cell estimated from like compounds, by learned potentials and a fit to DFT's volumes"}, "values": {"mean_charges_e": {"Fr": 0.8, "Cu": 0.25, "S": -1.05}, "mean_basin_volumes_Å3": {"Fr": 45.8, "Cu": 19.0, "S": 35.5}}, "ground_state": {"method": "r²SCAN+rVV10", "program": "our DFT code", "energy_above_hull_meV_per_atom": 0, "magnetic_order": "none"}, "run_times": {"this_property": ["Our DFT code, r²SCAN+rVV10 single point with Bader charges (6 atoms, 200 k-points): 37 s on 4 vCPUs (AMD EPYC)."]}}